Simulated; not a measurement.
{"material": "Cmcm HfSi₂(001) on R3m InGaZnO₄(11-20)", "family": "metals on semiconductors and insulators", "design": {"substrate": "InGaZnO4", "film": "HfSi2", "fit": 1}, "method": "One abrupt interface between two stoichiometric slabs in vacuum, at 0 K, with the film strained to the substrate. Indices are on the axes of each space group's standard setting. Each crystal was relaxed beforehand in r²SCAN+rVV10 in VASP. The learned potential PET-MAD ranked its faces and endings, and with D3 chose the arrangement, and but for magnetic metals and some other magnets set the film's thinning and inner displacements and each slab's far face, which DFT holds as they are. r²SCAN+rVV10 in our DFT code (PAW, 480 eV, dipole correction) relaxed up to 6 Å on each side of the interface, and the same atoms of each slab alone, for up to three pairs of endings. The values are those of the pair with the highest work of separation less the cost of its two cuts, which is the potential's less what the bare slabs gain in DFT. Band edges are those of the unstrained bulk crystals in HSE06, plus any spin–orbit shift from r²SCAN in VASP, lined up by the atoms' potentials in each slab's middle, and followed to the interface along any field there.", "check_against_measurements": {"summary": "The barriers were compared with published measurements on 249 pairs, whatever face was measured and with a pair's two barriers related by its measured gap, and were 0.45 eV off for electrons and 0.53 for holes (root mean square), with the largest misses on wide gaps. Their differences between two substrates under one metal beat predicting none, though for electrons only narrowly without the gaps of over 5 eV, but those between two metals on one substrate didn't: they were 0.44 eV off against 0.38, though 70% of those measured at 0.2 eV or more had the right sign. The works were compared with those of 62 pairs, mostly from liquid drops on ceramics or glass and then raised by 28% (the median by which the solid metals' calculated surface energies exceed their liquids' measured surface tensions), and were 0.76 J/m² too high on average, most of all on nitrides, SiC and diamond, and their differences were worse than predicting none (1.04 against 0.54 J/m²). The dipole is unchecked. Where two metals' barriers were calculated to differ by 0.65 eV or more, the measured difference was typically a third of that, so a ranking of metals is the calculation's, and may not hold in real contacts. The 25 electron barriers that were calculated at 0.6 eV or less, with 1.5 eV or more for holes, were 0.5 eV too low on average. About a fifth of the library was added after this comparison: most of its magnets, ordered alloys and semimetals, every crystal of over 24 atoms, and those with Pr, Nd or a noble gas. Eleven electron barriers with those metals, seven of them Cr's, were then 0.77 eV off, or 0.43 without Cr on BN, which was 2.2 eV too low. Three more were stopped unfinished.", "properties": {"electron barrier": {"bar": "missed, with an error in a change of substrate of 0.63 eV, against a bar of 0.40 and 1.31 for predicting no change", "least_change_taken_as_resolved": "0.65 eV"}, "hole barrier": {"bar": "missed, with an error in a change of substrate of 0.80 eV, against a bar of 0.40 and 1.71 for predicting no change", "least_change_taken_as_resolved": "0.8 eV"}}, "failed": {"a barrier's change between two metals on one substrate": "an error of 0.44 eV, against a bar of 0.40 and 0.38 for predicting no change", "work of separation": "an error in a change of 1.04 J/m², against a bar of 0.45 and 0.54 for predicting no change"}}, "known_limit": "Against measurements of liquid metals on crystals with a gap, this method's works of separation did worse than predicting no change. They are those of ideal, clean faces, and can be many times the measured ones, above all on diamond, SiC and nitrides. Our DFT code often warns that a k-mesh, which is shifted off Γ, lacks the crystal's symmetry. For 107 bulk crystals with that warning, the HSE06 gaps were within 0.1 eV of VASP's. Its effect on the slabs is untested.", "warnings": ["InGaZnO₄ is a small ordered cell, which stands for a crystal whose mixed atoms are usually disordered. Its gap and band edges may differ from a random one's by a few tenths of an eV.", "Nothing tests how far the two crystals would react in time, or whether this interface could be grown. Other faces, endings or oxygen contents can give very different values."], "caution": "Some of these results are doubtful; see the notes after them.", "substrate": {"formula": "InGaZnO4", "space_group": "R3m", "lattice_lengths_A": [3.31, 3.31, 25.721], "face": "(11-20)", "cells_in_the_ending": 1, "outer_planes_before_relaxing": "InGaZnO₄, InGaZnO₄ at 1.7 Å", "on_the_relaxed_bare_face": "each element's outermost atom lies at a depth of 0.0 Å for O, 0.3 Å for In, 0.3 Å for Ga and 0.4 Å for Zn", "hse06_gap_eV": 2.99, "r2scan_rvv10_gap_without_spin_orbit_coupling_eV": 1.71, "spin_orbit_coupling_included": true, "bare_ionisation_energy_eV": 7.15, "bare_electron_affinity_eV": 4.16}, "film": {"formula": "HfSi2", "space_group": "Cmcm", "lattice_lengths_A": [3.649, 14.542, 3.638], "face": "(001)", "cells_in_the_ending": 1, "outer_planes_before_relaxing": "HfSi₂, HfSi₂ at 1.8 Å", "on_the_relaxed_bare_face": "each element's outermost atom lies at a depth of 0.0 Å for Si and 0.2 Å for Hf", "note": "The lattice lengths are the unstrained crystal's, and the bare levels the strained film's.", "bare_work_function_eV": 4.23}, "fit": "6 cells of HfSi₂(001) on 3 of InGaZnO₄(11-20), with [3-10] along [1-10-1], in 147.5 Å² and 357 atoms; the film is strained by −3.2% and −4.4% in the plane and +2.9% along its normal", "values": {"electron_barrier_eV": -0.01, "hole_barrier_eV": 2.99, "work_of_separation_J_per_m2": 1.47, "shortest_distance_across_A": 1.75, "interface_dipole_eV": 0.08}, "standard_errors": {"electron_barrier_eV": 0.2, "hole_barrier_eV": 0.2, "interface_dipole_eV": 0.2}, "definitions": {"electron_barrier_eV": "The substrate's conduction edge less the Fermi level.", "hole_barrier_eV": "The Fermi level less the substrate's valence edge.", "work_of_separation_J_per_m2": "The energy to part the interface into two relaxed slabs, with the film still strained.", "shortest_distance_across_A": "The shortest distance between an atom of the substrate and one of the film.", "interface_dipole_eV": "How far joining raises the film's levels against the substrate's, from where a common vacuum level puts them.", "standard_errors": "Rough allowances for tied endings, a field in a slab, charge in r²SCAN's bands or a semimetal's gap on the k-mesh. They aren't statistical, and leave out the method's own error."}, "search": ["the learned potential PET-MAD, with D3's dispersion, relaxed 32 placings, and has a work of separation of 1.78 J/m² for this one", "InGaZnO₄ ends, before relaxing and in one cell of its face, in InGaZnO₄, InGaZnO₄ at 1.7 Å", "HfSi₂ ends, before relaxing and in one cell of its face, in HfSi₂, HfSi₂ at 1.8 Å"], "other_endings": [], "bonding": "shortest distance across 1.75 Å (Si–O, the film's atom first); contacts within 1.17 times their covalent radii and 0.7 Å of both atoms' shortest: Si–O 2.7 per nm² at 1.75–1.91 Å, Hf–O 3.4 per nm² at 2.04–2.26 Å, Si–Ga 1.4 per nm² at 2.33–2.46 Å, Si–Zn 1.4 per nm² at 2.52–2.60 Å, Si–In 2.0 per nm² at 2.66–2.83 Å, Hf–In 0.7 per nm² at 2.85 Å", "structure": {"cell_A": [[1.911, 8.574, 0.0], [-17.199, 0.0, 0.0], [0.0, 0.0, 43.2]], "symbols": "Zn In Ga O O O O Zn In Ga O O O O Zn In Ga O O O O Zn In Ga O O O O Zn In Ga O O O O Zn In Ga O O O O Zn In Ga O O O O Zn In Ga O O O O Zn In Ga O O O O Zn In Ga O O O O Zn In Ga O O O O Zn In Ga O O O O Zn In Ga O O O O Zn In Ga O O O O Zn In Ga O O O O Zn In Ga O O O O Zn In Ga O O O O Zn In Ga O O O O Zn In Ga O O O O Zn In Ga O O O O Zn In Ga O O O O Zn In Ga O O O O Zn In Ga O O O O Zn In Ga O O O O Zn In Ga O O O O Zn In Ga O O O O Zn In Ga O O O O Zn In Ga O O O O Zn In Ga O O O O Zn In Ga O O O O Zn In Ga O O O O Zn In Ga O O O O Zn In Ga O O O O Hf Si Si Hf Si Si Hf Si Si Hf Si Si Hf Si Si Hf Si Si Hf Si Si Hf Si Si Hf Si Si Hf Si Si Hf Si Si Hf Si Si Hf Si Si Hf Si Si Hf Si Si Hf Si Si Hf Si Si Hf Si Si Hf Si Si Hf Si Si Hf Si Si Hf Si Si Hf Si Si Hf Si Si Hf Si Si Hf Si Si Hf Si Si Hf Si Si Hf Si Si Hf Si Si Hf Si Si Hf Si Si Hf Si Si Hf Si Si Hf Si Si Hf Si Si Hf Si Si Hf Si Si Hf Si Si Hf Si Si Hf Si Si Hf Si Si", "substrate_atoms": 231, "positions_from_the_learned_potential_A": [[-5.37, 0.28, 6.87], [-9.53, 3.44, 6.76], [-7.84, 6.02, 6.77], [-9.68, 5.73, 6.65], [-7.63, 7.83, 6.53], [-7.58, 4.18, 6.5], [-5.42, 2.14, 6.61], [-6.64, 8.57, 8.16], [-6.66, 3.05, 8.17], [-4.81, 6.09, 8.26], [-6.7, 6.1, 8.32], [-4.71, 8.07, 8.14], [-10.59, 4.14, 8.49], [-8.55, 2.0, 8.17], [-3.8, 8.55, 9.92], [-9.55, 2.96, 9.93], [-7.65, 6.05, 9.94], [-9.55, 6.18, 9.91], [-7.6, 8.07, 9.87], [-7.68, 4.1, 9.9], [-5.75, 1.94, 9.9], [-8.6, 0.01, 11.56], [-6.69, 3.03, 11.56], [-4.78, 6.06, 11.56], [-6.69, 6.07, 11.56], [-4.78, 8.02, 11.56], [-10.51, 4.11, 11.56], [-8.6, 1.97, 11.56], [-5.73, 0.01, 13.22], [-9.55, 3.03, 13.22], [-7.64, 6.06, 13.22], [-9.55, 6.07, 13.22], [-7.64, 8.02, 13.22], [-7.64, 4.11, 13.22], [-5.73, 1.97, 13.22], [-8.6, 0.01, 14.87], [-6.69, 3.03, 14.87], [-4.78, 6.06, 14.87], [-6.69, 6.07, 14.87], [-4.78, 8.02, 14.87], [-10.51, 4.11, 14.87], [-8.6, 1.97, 14.87], [-5.73, 0.01, 16.53], [-9.55, 3.03, 16.53], [-7.64, 6.06, 16.53], [-9.55, 6.07, 16.53], [-7.64, 8.02, 16.53], [-7.64, 4.11, 16.53], [-5.73, 1.97, 16.53], [-8.6, 0.01, 18.18], [-6.69, 3.03, 18.18], [-4.78, 6.06, 18.18], [-6.69, 6.07, 18.18], [-4.78, 8.02, 18.18], [-10.51, 4.11, 18.18], [-8.6, 1.97, 18.18], [-3.79, 8.53, 19.78], [-9.55, 3.07, 19.84], [-7.63, 6.02, 19.82], [-9.53, 6.0, 19.84], [-7.64, 8.02, 19.85], [-7.63, 4.07, 19.86], [-5.75, 1.91, 19.83], [-6.53, 8.54, 21.39], [-6.73, 2.85, 21.48], [-4.75, 5.93, 21.4], [-6.65, 6.11, 21.47], [-4.69, 7.93, 21.45], [-10.45, 4.16, 21.65], [-8.68, 1.92, 21.52], [-3.75, 7.98, 23.15], [-9.47, 3.05, 23.25], [-7.48, 5.86, 23.15], [-9.39, 6.38, 23.17], [-7.2, 8.09, 23.22], [-7.6, 4.02, 22.97], [-5.6, 1.51, 23.16], [-16.83, 0.28, 6.87], [-3.8, 3.44, 6.76], [-2.1, 6.02, 6.77], [-3.95, 5.73, 6.65], [-1.9, 7.83, 6.53], [-1.84, 4.18, 6.5], [0.31, 2.14, 6.61], [-0.9, 8.57, 8.16], [-0.93, 3.05, 8.17], [0.92, 6.09, 8.26], [-0.96, 6.1, 8.32], [1.03, 8.07, 8.14], [-4.85, 4.14, 8.49], [-2.82, 2.0, 8.17], [-15.27, 8.55, 9.92], [-3.82, 2.96, 9.93], [-1.92, 6.05, 9.94], [-3.82, 6.18, 9.91], [-1.86, 8.07, 9.87], [-1.95, 4.1, 9.9], [-0.02, 1.94, 9.9], [-2.87, 0.01, 11.56], [-0.96, 3.03, 11.56], [0.96, 6.06, 11.56], [-0.96, 6.07, 11.56], [0.96, 8.02, 11.56], [-4.78, 4.11, 11.56], [-2.87, 1.97, 11.56], [-0.0, 0.01, 13.22], [-3.82, 3.03, 13.22], [-1.91, 6.06, 13.22], [-3.82, 6.07, 13.22], [-1.91, 8.02, 13.22], [-1.91, 4.11, 13.22], [0.0, 1.97, 13.22], [-2.87, 0.01, 14.87], [-0.96, 3.03, 14.87], [0.96, 6.06, 14.87], [-0.96, 6.07, 14.87], [0.96, 8.02, 14.87], [-4.78, 4.11, 14.87], [-2.87, 1.97, 14.87], [-0.0, 0.01, 16.53], [-3.82, 3.03, 16.53], [-1.91, 6.06, 16.53], [-3.82, 6.07, 16.53], [-1.91, 8.02, 16.53], [-1.91, 4.11, 16.53], [0.0, 1.97, 16.53], [-2.87, 0.01, 18.18], [-0.96, 3.03, 18.18], [0.96, 6.06, 18.18], [-0.96, 6.07, 18.18], [0.96, 8.02, 18.18], [-4.78, 4.11, 18.18], [-2.87, 1.97, 18.18], [-0.04, 0.02, 19.89], [-3.83, 3.01, 19.77], [-1.9, 5.98, 19.84], [-3.8, 5.96, 19.79], [-1.92, 7.94, 19.86], [-1.89, 4.04, 19.89], [0.08, 1.98, 19.71], [-1.08, 8.49, 21.52], [-0.9, 2.85, 21.42], [0.93, 6.05, 21.52], [-0.98, 5.93, 21.55], [0.78, 7.97, 21.45], [-4.87, 3.97, 21.45], [-2.92, 1.87, 21.4], [-0.58, 0.15, 23.28], [-3.91, 2.91, 22.98], [-1.84, 5.57, 23.17], [-3.61, 5.92, 22.85], [-1.66, 7.95, 23.45], [-1.82, 3.53, 23.27], [-16.82, 1.46, 22.34], [-11.1, 0.28, 6.87], [-15.26, 3.44, 6.76], [-13.57, 6.02, 6.77], [-15.42, 5.73, 6.65], [-13.36, 7.83, 6.53], [-13.31, 4.18, 6.5], [-11.15, 2.14, 6.61], [-12.37, 8.57, 8.16], [-12.4, 3.05, 8.17], [-10.54, 6.09, 8.26], [-12.43, 6.1, 8.32], [-10.44, 8.07, 8.14], [0.88, 4.14, 8.49], [-14.29, 2.0, 8.17], [-9.53, 8.55, 9.92], [-15.29, 2.96, 9.93], [-13.38, 6.05, 9.94], [-15.28, 6.18, 9.91], [-13.33, 8.07, 9.87], [-13.41, 4.1, 9.9], [-11.49, 1.94, 9.9], [-14.33, 0.01, 11.56], [-12.42, 3.03, 11.56], [-10.51, 6.06, 11.56], [-12.42, 6.07, 11.56], [-10.51, 8.02, 11.56], [-16.24, 4.11, 11.56], [-14.33, 1.97, 11.56], [-11.47, 0.01, 13.22], [-15.29, 3.03, 13.22], [-13.38, 6.06, 13.22], [-15.29, 6.07, 13.22], [-13.38, 8.02, 13.22], [-13.38, 4.11, 13.22], [-11.47, 1.97, 13.22], [-14.33, 0.01, 14.87], [-12.42, 3.03, 14.87], [-10.51, 6.06, 14.87], [-12.42, 6.07, 14.87], [-10.51, 8.02, 14.87], [-16.24, 4.11, 14.87], [-14.33, 1.97, 14.87], [-11.47, 0.01, 16.53], [-15.29, 3.03, 16.53], [-13.38, 6.06, 16.53], [-15.29, 6.07, 16.53], [-13.38, 8.02, 16.53], [-13.38, 4.11, 16.53], [-11.47, 1.97, 16.53], [-14.33, 0.01, 18.18], [-12.42, 3.03, 18.18], [-10.51, 6.06, 18.18], [-12.42, 6.07, 18.18], [-10.51, 8.02, 18.18], [-16.24, 4.11, 18.18], [-14.33, 1.97, 18.18], [-11.4, 0.12, 19.71], [-15.26, 3.1, 19.84], [-13.39, 6.12, 19.77], [-15.29, 6.09, 19.86], [-13.37, 8.1, 19.89], [-13.36, 4.17, 19.86], [-11.47, 2.08, 19.95], [-14.15, 0.18, 21.36], [-12.39, 3.34, 21.58], [-10.41, 6.12, 21.51], [-12.32, 6.19, 21.34], [-10.37, 8.08, 21.39], [-16.15, 4.12, 21.62], [-14.1, 2.12, 21.56], [-9.16, 8.48, 22.81], [-15.35, 2.67, 23.18], [-13.27, 6.44, 22.91], [-15.15, 6.61, 23.15], [-12.69, 8.22, 23.32], [-12.9, 4.65, 23.38], [-11.26, 1.7, 23.55], [-5.26, 1.08, 36.49], [-1.35, 5.15, 36.7], [-4.09, 7.03, 36.49], [-3.27, 5.18, 34.71], [-7.17, 1.06, 34.71], [-2.53, 7.8, 34.73], [-5.26, 1.08, 32.83], [-1.39, 5.27, 32.83], [-4.1, 7.05, 32.82], [-3.27, 5.2, 30.97], [-7.15, 1.03, 30.97], [-2.53, 7.81, 30.97], [-5.25, 1.11, 29.09], [-1.37, 5.32, 29.1], [-4.07, 7.11, 29.12], [-3.26, 5.3, 27.26], [-7.15, 0.95, 27.21], [-2.47, 7.96, 27.07], [-5.33, 1.31, 25.2], [-1.19, 5.39, 25.39], [-4.18, 7.21, 25.54], [-6.54, 8.23, 36.49], [-4.53, 3.72, 36.7], [-7.28, 5.6, 36.49], [-6.45, 3.75, 34.71], [-8.44, 8.21, 34.71], [-5.71, 6.37, 34.73], [-6.53, 8.22, 32.83], [-4.58, 3.84, 32.83], [-7.28, 5.62, 32.82], [-6.46, 3.77, 30.97], [-8.42, 8.17, 30.97], [-5.71, 6.38, 30.97], [-6.55, 8.23, 29.14], [-4.55, 3.84, 29.09], [-7.28, 5.62, 29.13], [-6.45, 3.75, 27.26], [-8.46, 8.14, 27.19], [-5.74, 6.49, 27.25], [-6.7, 8.29, 25.17], [-4.56, 4.03, 25.34], [-7.2, 5.62, 25.57], [-2.08, 2.51, 36.49], [-15.36, 6.57, 36.7], [-0.91, 8.46, 36.49], [-0.08, 6.61, 34.71], [-3.98, 2.49, 34.71], [-1.25, 0.66, 34.73], [-2.08, 2.51, 32.83], [-15.41, 6.7, 32.83], [-0.91, 8.47, 32.82], [-0.09, 6.63, 30.97], [-3.96, 2.46, 30.97], [-1.25, 0.66, 30.97], [-2.08, 2.54, 29.13], [-15.39, 6.71, 29.11], [-0.91, 8.51, 29.1], [-0.03, 6.74, 27.21], [-3.92, 2.52, 27.16], [-1.25, 0.75, 27.23], [-1.99, 2.67, 25.26], [-15.27, 6.42, 24.98], [-0.83, 8.52, 24.85], [-16.09, 3.94, 36.49], [-12.18, 8.0, 36.7], [-16.83, 1.31, 36.49], [-14.1, 8.04, 34.71], [-0.8, 3.92, 34.71], [-15.27, 2.09, 34.73], [-16.09, 3.94, 32.83], [-12.22, 8.13, 32.83], [-16.84, 1.33, 32.82], [-14.1, 8.06, 30.97], [-0.78, 3.89, 30.97], [-15.27, 2.09, 30.97], [-16.09, 3.95, 29.12], [-12.24, 8.06, 29.09], [-16.87, 1.31, 29.11], [-14.09, 8.01, 27.13], [-0.83, 3.95, 27.27], [-15.28, 2.05, 27.3], [-16.06, 3.96, 25.63], [-12.28, 7.87, 24.95], [-16.89, 1.35, 25.49], [-12.91, 5.37, 36.49], [-10.9, 0.86, 36.7], [-13.65, 2.74, 36.49], [-12.82, 0.9, 34.71], [-14.81, 5.35, 34.71], [-12.08, 3.52, 34.73], [-12.9, 5.36, 32.83], [-10.95, 0.98, 32.83], [-13.65, 2.76, 32.82], [-12.83, 0.91, 30.97], [-14.79, 5.31, 30.97], [-12.08, 3.52, 30.97], [-12.9, 5.34, 29.14], [-10.97, 0.9, 29.1], [-13.66, 2.74, 29.13], [-12.87, 0.8, 27.22], [-14.79, 5.39, 27.29], [-12.06, 3.44, 27.28], [-12.87, 5.16, 25.38], [-11.18, 0.98, 25.16], [-13.7, 2.64, 25.59], [-9.72, 6.8, 36.49], [-7.72, 2.29, 36.7], [-10.46, 4.17, 36.49], [-9.64, 2.33, 34.71], [-11.62, 6.78, 34.71], [-8.9, 4.94, 34.73], [-9.72, 6.79, 32.83], [-7.76, 2.41, 32.83], [-10.47, 4.19, 32.82], [-9.64, 2.34, 30.97], [-11.61, 6.74, 30.97], [-8.9, 4.95, 30.97], [-9.73, 6.77, 29.11], [-7.74, 2.36, 29.11], [-10.47, 4.16, 29.12], [-9.65, 2.23, 27.3], [-11.64, 6.71, 27.23], [-8.91, 4.93, 27.22], [-9.79, 6.74, 25.3], [-7.79, 2.3, 25.37], [-10.41, 4.11, 25.56]], "relaxed_positions_A": [[-5.37, 0.28, 6.87], [-9.53, 3.44, 6.76], [-7.84, 6.02, 6.77], [-9.68, 5.73, 6.65], [-7.63, 7.83, 6.53], [-7.58, 4.18, 6.5], [-5.42, 2.14, 6.61], [-6.64, 8.57, 8.16], [-6.66, 3.05, 8.17], [-4.81, 6.09, 8.26], [-6.7, 6.1, 8.32], [-4.71, 8.07, 8.14], [-10.59, 4.14, 8.49], [-8.55, 2.0, 8.17], [-3.8, 8.55, 9.92], [-9.55, 2.96, 9.93], [-7.65, 6.05, 9.94], [-9.55, 6.18, 9.91], [-7.6, 8.07, 9.87], [-7.68, 4.1, 9.9], [-5.75, 1.94, 9.9], [-8.6, 0.01, 11.56], [-6.69, 3.03, 11.56], [-4.78, 6.06, 11.56], [-6.69, 6.07, 11.56], [-4.78, 8.02, 11.56], [-10.51, 4.11, 11.56], [-8.6, 1.97, 11.56], [-5.73, 0.01, 13.22], [-9.55, 3.03, 13.22], [-7.64, 6.06, 13.22], [-9.55, 6.07, 13.22], [-7.64, 8.02, 13.22], [-7.64, 4.11, 13.22], [-5.73, 1.97, 13.22], [-8.6, 0.01, 14.87], [-6.69, 3.03, 14.87], [-4.78, 6.06, 14.87], [-6.69, 6.07, 14.87], [-4.78, 8.02, 14.87], [-10.51, 4.11, 14.87], [-8.6, 1.97, 14.87], [-5.73, 0.01, 16.53], [-9.55, 3.03, 16.53], [-7.64, 6.06, 16.53], [-9.55, 6.07, 16.53], [-7.64, 8.02, 16.53], [-7.64, 4.11, 16.53], [-5.73, 1.97, 16.53], [-8.6, 0.01, 18.18], [-6.69, 3.03, 18.18], [-4.78, 6.06, 18.18], [-6.69, 6.07, 18.18], [-4.78, 8.02, 18.18], [-10.51, 4.11, 18.18], [-8.6, 1.97, 18.18], [-3.78, 8.55, 19.79], [-9.55, 3.06, 19.85], [-7.65, 6.01, 19.82], [-9.55, 6.01, 19.83], [-7.66, 8.0, 19.82], [-7.64, 4.06, 19.83], [-5.75, 1.92, 19.81], [-6.6, 8.54, 21.39], [-6.72, 2.83, 21.48], [-4.76, 5.94, 21.37], [-6.65, 6.09, 21.42], [-4.75, 7.95, 21.39], [-10.47, 4.16, 21.62], [-8.68, 1.91, 21.51], [-3.96, 7.99, 23.15], [-9.46, 3.09, 23.25], [-7.48, 5.88, 23.14], [-9.4, 6.34, 23.14], [-7.17, 7.97, 23.22], [-7.61, 4.04, 22.9], [-5.54, 1.45, 23.16], [-16.83, 0.28, 6.87], [-3.8, 3.44, 6.76], [-2.1, 6.02, 6.77], [-3.95, 5.73, 6.65], [-1.9, 7.83, 6.53], [-1.84, 4.18, 6.5], [0.31, 2.14, 6.61], [-0.9, 8.57, 8.16], [-0.93, 3.05, 8.17], [0.92, 6.09, 8.26], [-0.96, 6.1, 8.32], [1.03, 8.07, 8.14], [-4.85, 4.14, 8.49], [-2.82, 2.0, 8.17], [-15.27, 8.55, 9.92], [-3.82, 2.96, 9.93], [-1.92, 6.05, 9.94], [-3.82, 6.18, 9.91], [-1.86, 8.07, 9.87], [-1.95, 4.1, 9.9], [-0.02, 1.94, 9.9], [-2.87, 0.01, 11.56], [-0.96, 3.03, 11.56], [0.96, 6.06, 11.56], [-0.96, 6.07, 11.56], [0.96, 8.02, 11.56], [-4.78, 4.11, 11.56], [-2.87, 1.97, 11.56], [0.0, 0.01, 13.22], [-3.82, 3.03, 13.22], [-1.91, 6.06, 13.22], [-3.82, 6.07, 13.22], [-1.91, 8.02, 13.22], [-1.91, 4.11, 13.22], [0.0, 1.97, 13.22], [-2.87, 0.01, 14.87], [-0.96, 3.03, 14.87], [0.96, 6.06, 14.87], [-0.96, 6.07, 14.87], [0.96, 8.02, 14.87], [-4.78, 4.11, 14.87], [-2.87, 1.97, 14.87], [0.0, 0.01, 16.53], [-3.82, 3.03, 16.53], [-1.91, 6.06, 16.53], [-3.82, 6.07, 16.53], [-1.91, 8.02, 16.53], [-1.91, 4.11, 16.53], [0.0, 1.97, 16.53], [-2.87, 0.01, 18.18], [-0.96, 3.03, 18.18], [0.96, 6.06, 18.18], [-0.96, 6.07, 18.18], [0.96, 8.02, 18.18], [-4.78, 4.11, 18.18], [-2.87, 1.97, 18.18], [-0.02, 0.05, 19.91], [-3.83, 3.01, 19.78], [-1.89, 5.98, 19.86], [-3.79, 5.98, 19.76], [-1.91, 7.94, 19.86], [-1.89, 4.04, 19.89], [0.06, 2.0, 19.7], [-1.05, 8.53, 21.52], [-0.91, 2.87, 21.47], [0.96, 6.04, 21.54], [-0.95, 5.9, 21.53], [0.8, 7.96, 21.43], [-4.86, 3.98, 21.44], [-2.94, 1.88, 21.37], [-0.47, 0.1, 23.27], [-3.92, 2.94, 22.99], [-1.79, 5.94, 23.2], [-3.56, 5.99, 22.76], [-1.53, 7.88, 23.48], [-1.85, 3.24, 23.36], [-16.8, 1.44, 22.26], [-11.1, 0.28, 6.87], [-15.26, 3.44, 6.76], [-13.57, 6.02, 6.77], [-15.42, 5.73, 6.65], [-13.36, 7.83, 6.53], [-13.31, 4.18, 6.5], [-11.15, 2.14, 6.61], [-12.37, 8.57, 8.16], [-12.4, 3.05, 8.17], [-10.54, 6.09, 8.26], [-12.43, 6.1, 8.32], [-10.44, 8.07, 8.14], [0.88, 4.14, 8.49], [-14.29, 2.0, 8.17], [-9.53, 8.55, 9.92], [-15.29, 2.96, 9.93], [-13.38, 6.05, 9.94], [-15.28, 6.18, 9.91], [-13.33, 8.07, 9.87], [-13.41, 4.1, 9.9], [-11.49, 1.94, 9.9], [-14.33, 0.01, 11.56], [-12.42, 3.03, 11.56], [-10.51, 6.06, 11.56], [-12.42, 6.07, 11.56], [-10.51, 8.02, 11.56], [-16.24, 4.11, 11.56], [-14.33, 1.97, 11.56], [-11.47, 0.01, 13.22], [-15.29, 3.03, 13.22], [-13.38, 6.06, 13.22], [-15.29, 6.07, 13.22], [-13.38, 8.02, 13.22], [-13.38, 4.11, 13.22], [-11.47, 1.97, 13.22], [-14.33, 0.01, 14.87], [-12.42, 3.03, 14.87], [-10.51, 6.06, 14.87], [-12.42, 6.07, 14.87], [-10.51, 8.02, 14.87], [-16.24, 4.11, 14.87], [-14.33, 1.97, 14.87], [-11.47, 0.01, 16.53], [-15.29, 3.03, 16.53], [-13.38, 6.06, 16.53], [-15.29, 6.07, 16.53], [-13.38, 8.02, 16.53], [-13.38, 4.11, 16.53], [-11.47, 1.97, 16.53], [-14.33, 0.01, 18.18], [-12.42, 3.03, 18.18], [-10.51, 6.06, 18.18], [-12.42, 6.07, 18.18], [-10.51, 8.02, 18.18], [-16.24, 4.11, 18.18], [-14.33, 1.97, 18.18], [-11.42, 0.12, 19.75], [-15.26, 3.09, 19.86], [-13.39, 6.11, 19.8], [-15.28, 6.07, 19.85], [-13.37, 8.09, 19.87], [-13.34, 4.16, 19.87], [-11.47, 2.07, 19.92], [-14.16, 0.14, 21.4], [-12.38, 3.27, 21.63], [-10.42, 6.11, 21.52], [-12.33, 6.23, 21.37], [-10.37, 8.08, 21.41], [-16.15, 4.12, 21.61], [-14.1, 2.08, 21.53], [-9.18, 8.41, 22.91], [-15.37, 2.64, 23.15], [-13.27, 6.42, 22.96], [-15.16, 6.59, 23.2], [-12.73, 8.21, 23.37], [-12.97, 4.61, 23.36], [-11.24, 1.72, 23.52], [-5.28, 0.97, 36.51], [-1.36, 5.03, 36.72], [-4.1, 6.91, 36.52], [-3.28, 5.07, 34.74], [-7.18, 0.95, 34.73], [-2.54, 7.68, 34.75], [-5.27, 0.96, 32.85], [-1.41, 5.15, 32.85], [-4.11, 6.93, 32.84], [-3.29, 5.08, 31.0], [-7.16, 0.91, 31.0], [-2.54, 7.69, 31.0], [-5.26, 1.01, 29.11], [-1.4, 5.19, 29.12], [-4.09, 6.98, 29.11], [-3.26, 5.18, 27.22], [-7.15, 0.84, 27.21], [-2.48, 7.85, 27.04], [-5.34, 1.2, 25.21], [-1.21, 5.17, 25.33], [-4.18, 7.09, 25.5], [-6.55, 8.11, 36.51], [-4.54, 3.6, 36.72], [-7.29, 5.48, 36.52], [-6.47, 3.64, 34.74], [-8.45, 8.09, 34.73], [-5.72, 6.26, 34.75], [-6.55, 8.1, 32.85], [-4.59, 3.72, 32.85], [-7.3, 5.5, 32.84], [-6.47, 3.65, 31.0], [-8.43, 8.05, 31.0], [-5.72, 6.26, 31.0], [-6.56, 8.13, 29.15], [-4.56, 3.73, 29.1], [-7.29, 5.51, 29.13], [-6.46, 3.64, 27.27], [-8.47, 8.07, 27.2], [-5.76, 6.37, 27.24], [-6.7, 8.19, 25.19], [-4.59, 3.89, 25.38], [-7.23, 5.53, 25.56], [-2.09, 2.4, 36.51], [-15.37, 6.46, 36.72], [-0.92, 8.34, 36.52], [-0.1, 6.49, 34.74], [-3.99, 2.38, 34.73], [-1.27, 0.54, 34.75], [-2.09, 2.39, 32.85], [-15.42, 6.58, 32.85], [-0.93, 8.36, 32.84], [-0.1, 6.51, 31.0], [-3.98, 2.34, 31.0], [-1.26, 0.54, 31.0], [-2.1, 2.43, 29.14], [-15.4, 6.57, 29.13], [-0.93, 8.38, 29.1], [-0.05, 6.57, 27.22], [-3.94, 2.41, 27.18], [-1.27, 0.58, 27.23], [-1.97, 2.54, 25.28], [-15.35, 6.3, 25.08], [-0.87, 8.41, 25.02], [-16.11, 3.82, 36.51], [-12.19, 7.89, 36.72], [-16.84, 1.2, 36.52], [-14.11, 7.92, 34.74], [-0.81, 3.8, 34.73], [-15.28, 1.97, 34.75], [-16.1, 3.82, 32.85], [-12.23, 8.01, 32.85], [-16.85, 1.21, 32.84], [-14.12, 7.94, 31.0], [-0.79, 3.77, 31.0], [-15.28, 1.97, 31.0], [-16.11, 3.82, 29.14], [-12.25, 7.96, 29.1], [-16.89, 1.18, 29.11], [-14.11, 7.86, 27.17], [-0.84, 3.84, 27.29], [-15.29, 1.91, 27.32], [-16.07, 3.8, 25.66], [-12.27, 7.81, 25.0], [-16.88, 1.19, 25.5], [-12.92, 5.25, 36.51], [-10.91, 0.74, 36.72], [-13.66, 2.63, 36.52], [-12.84, 0.78, 34.74], [-14.82, 5.23, 34.73], [-12.09, 3.4, 34.75], [-12.92, 5.25, 32.85], [-10.96, 0.86, 32.85], [-13.67, 2.64, 32.84], [-12.84, 0.79, 31.0], [-14.8, 5.2, 31.0], [-12.09, 3.4, 31.0], [-12.91, 5.24, 29.15], [-10.98, 0.81, 29.12], [-13.67, 2.61, 29.14], [-12.86, 0.67, 27.21], [-14.8, 5.24, 27.3], [-12.08, 3.33, 27.28], [-12.91, 5.07, 25.38], [-11.12, 0.97, 25.15], [-13.72, 2.52, 25.62], [-9.74, 6.68, 36.51], [-7.73, 2.17, 36.72], [-10.47, 4.05, 36.52], [-9.65, 2.21, 34.74], [-11.64, 6.66, 34.73], [-8.91, 4.83, 34.75], [-9.73, 6.68, 32.85], [-7.78, 2.29, 32.85], [-10.48, 4.07, 32.84], [-9.66, 2.22, 31.0], [-11.62, 6.63, 31.0], [-8.91, 4.83, 31.0], [-9.75, 6.68, 29.13], [-7.76, 2.26, 29.13], [-10.48, 4.05, 29.13], [-9.66, 2.13, 27.32], [-11.66, 6.6, 27.22], [-8.93, 4.83, 27.22], [-9.78, 6.69, 25.34], [-7.82, 2.21, 25.39], [-10.43, 4.02, 25.55]], "largest_force_eV_per_A": 0.112}, "notes_on_the_results": {"warnings": ["The Fermi level has reached r²SCAN's own conduction band, whose carriers hold it back, so the barriers are less sure. The edges are read just behind the relaxed atoms.", "A negative barrier's size isn't reliable, since the edges were corrected after the charge had settled, and the k-mesh misses the band's extremum. It means that there is little or no barrier, and that the other is about the gap."]}, "run_times": ["structure search with the learned potential PET-MAD and D3 (357 atoms): 1,167 s on 16 vCPUs (AMD EPYC).", "r²SCAN+rVV10 potentials and edges of a bulk crystal in our DFT code (7 atoms): 7 s on 16 vCPUs (AMD EPYC).", "HSE06 band edges of a bulk crystal in our DFT code (7 atoms): 10 s on 16 vCPUs (AMD EPYC).", "r²SCAN+rVV10 relaxation of a slab in our DFT code, 4 runs (126 to 357 atoms): 144 to 5,050 s each on 16 vCPUs (Intel Xeon).", "r²SCAN+rVV10 single point of a slab in our DFT code (357 atoms): 472 s on 60 vCPUs (Intel Xeon).", "r²SCAN+rVV10 single point of a slab in our DFT code, 2 runs (126 to 231 atoms): 80 to 322 s each on 16 vCPUs (Intel Xeon)."]}